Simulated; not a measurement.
{"series": "Adsorption of single atoms on bare AlN(10-10)", "what_changes": "the element", "about": "These values are gathered from the members' own records, and the series may have further members that aren't given here. A pair of members is compared in the methods that have both. The methods disagree on it if two put it in opposite orders, each by more than any stated margin, and it's otherwise too close to tell if one is within that margin. Signs are counted likewise. A percentage is null where the mean size is within the margin. Agreement between methods doesn't show that they're right.", "quantities": [{"quantity": "adsorption energy, in eV", "methods_and_checks": ["Plane-wave PAW DFT, with one adsorbate in a periodic slab's cell. A learned potential proposed the poses, r²SCAN+rVV10 relaxed the best, and the other functionals took its lowest structure, which they relaxed again on metals and left as it was elsewhere, so another form may be lower in them. Each value is for the lowest structure found in which the adsorbate stays whole, counted from the clean slab and the free adsorbate, and is negative for binding. A member that reacted in every start, or in effect in its lowest structure, is missing. Reactions weren't searched for and no barrier was calculated, so a member with no remark on a lower product may be only metastable too. Members can also differ in their cell, as each one's coverage shows, and unlike surfaces in their slab's thickness and in how fully they're ended."], "members": [{"member": "H", "note": "1.1 per nm²; H bonded to the surface's N at 1.02 Å; its class is unchecked against measurements", "r²SCAN+rVV10": -2.6, "rev-vdW-DF2": -2.62, "RPBE-D3": -2.48, "HSE06-D3": -2.54, "ωB97M-V": -2.36}, {"member": "N", "note": "1.1 per nm²; N bonded to the surface's Al at 1.86 Å; its class is unchecked against measurements", "r²SCAN+rVV10": -2.55, "rev-vdW-DF2": -2.81, "RPBE-D3": -2.69, "HSE06-D3": -2.64, "ωB97M-V": -2.46}, {"member": "F", "note": "1.1 per nm²; F bonded to the surface's Al at 1.66 Å; its class is unchecked against measurements", "r²SCAN+rVV10": -4.81, "rev-vdW-DF2": -4.76, "RPBE-D3": -4.51, "HSE06-D3": -4.57, "ωB97M-V": -4.57}, {"member": "Cl", "note": "1.1 per nm²; Cl bonded to the surface's Al at 2.13 Å; its class is unchecked against measurements", "r²SCAN+rVV10": -3.27, "rev-vdW-DF2": -3.02, "RPBE-D3": -2.98, "HSE06-D3": -3.18, "ωB97M-V": -2.99}], "agreement": {"margin": 0.05, "all methods": {"on_each_member's_sign": {"agree": 4, "disagree": 0}, "on_each_pair's_order": {"agree": 5, "disagree": 0, "too_close_to_tell": 1}}, "rev-vdW-DF2 against r²SCAN+rVV10": {"on_each_member's_sign": {"agree": 4, "disagree": 0}, "on_each_pair's_order": {"agree": 5, "disagree": 0, "too_close_to_tell": 1}, "mean_difference": 0.005, "mean_absolute_difference_as_percent_of_the_mean_size": 4.4, "mean_absolute_difference_in_changes_between_members_as_percent_of_their_mean_size": 21.5}, "RPBE-D3 against r²SCAN+rVV10": {"on_each_member's_sign": {"agree": 4, "disagree": 0}, "on_each_pair's_order": {"agree": 5, "disagree": 0, "too_close_to_tell": 1}, "mean_difference": 0.142, "mean_absolute_difference_as_percent_of_the_mean_size": 6.4, "mean_absolute_difference_in_changes_between_members_as_percent_of_their_mean_size": 20.0}, "HSE06-D3 against r²SCAN+rVV10": {"on_each_member's_sign": {"agree": 4, "disagree": 0}, "on_each_pair's_order": {"agree": 5, "disagree": 0, "too_close_to_tell": 1}, "mean_difference": 0.075, "mean_absolute_difference_as_percent_of_the_mean_size": 3.6, "mean_absolute_difference_in_changes_between_members_as_percent_of_their_mean_size": 13.7}, "ωB97M-V against r²SCAN+rVV10": {"on_each_member's_sign": {"agree": 4, "disagree": 0}, "on_each_pair's_order": {"agree": 5, "disagree": 0, "too_close_to_tell": 1}, "mean_difference": 0.212, "mean_absolute_difference_as_percent_of_the_mean_size": 6.4, "mean_absolute_difference_in_changes_between_members_as_percent_of_their_mean_size": 7.7}}}]}